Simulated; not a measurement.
{"formula": "Ba4Pd2Si21", "space_group": "Ama2", "property": "Bader charges", "method": {"name": "r²SCAN, with Bader's analysis of the density", "program": "our DFT code", "known_error": "In our tests on over 100 crystals, our DFT code's and VASP's mean charges of an element differed by 0.01 e in the median, and by about 0.3 e at most, in perchlorates, where our DFT code's match a calculation with all the electrons."}, "notes": ["Sites are numbered by element in the order of the structure's list, and are given only where an element's atoms differ by 0.05 e or more.", "A Bader charge is not an oxidation state: in a salt it's usually smaller, and in an alloy it also counts how the atoms share the space.", "Our own script averages the atoms' charges, and gives any maximum of the density on a bond between two like atoms of a non-metal or metalloid to those atoms.", "Electrons between the atoms, as in an electride, count as an atom's unless the density has a maximum there."], "structure": {"cell": {"a": 10.386, "b": 14.686, "c": 14.735}, "sites": [["Ba", "4a", 0, 0, 0], ["Ba", "4b", 0.25, 0.1144, 0.3604], ["Ba", "4b", 0.25, 0.252, 0.7365], ["Ba", "4b", 0.25, 0.3731, 0.0991], ["Pd", "4a", 0, 0, 0.4858], ["Pd", "4b", 0.25, 0.1246, 0.1115], ["Si", "4b", 0.25, 0.0381, 0.8324], ["Si", "4b", 0.25, 0.1544, 0.9535], ["Si", "4b", 0.25, 0.3419, 0.5242], ["Si", "4b", 0.25, 0.3741, 0.3606], ["Si", "4b", 0.25, 0.4662, 0.6428], ["Si", "8c", 0.0553, 0.3091, 0.2947], ["Si", "8c", 0.0622, 0.1901, 0.1748], ["Si", "8c", 0.0653, 0.2474, 0.5523], ["Si", "8c", 0.065, 0.4324, 0.735], ["Si", "8c", 0.0669, 0.0644, 0.7368], ["Si", "8c", 0.0664, 0.2484, 0.9205], ["Si", "8c", 0.1284, 0.404, 0.8895], ["Si", "8c", 0.1311, 0.0936, 0.5825]], "relaxed_in": "r²SCAN", "starting_structure": "a guess, made by putting other elements into another crystal's structure, and relaxing or resizing it with learned potentials"}, "values": {"mean_charges_e": {"Ba": 1.33, "Pd": -1.02, "Si": -0.16}, "charges_of_unlike_sites_e": {"Ba1": 1.35, "Ba2": 1.37, "Ba3": 1.21, "Ba4": 1.37, "Pd1": -0.98, "Pd2": -1.06, "Si1": -0.28, "Si2": 0.02, "Si3": -0.34, "Si4": -0.18, "Si5": -0.05, "Si6": -0.29, "Si7": 0.02, "Si8": -0.21, "Si9": -0.25, "Si10": -0.18, "Si11": -0.21, "Si12": -0.07, "Si13": -0.01}, "mean_basin_volumes_Å3": {"Ba": 25.7, "Pd": 23.2, "Si": 19.6}}, "ground_state": {"method": "r²SCAN", "program": "our DFT code", "energy_above_hull_meV_per_atom": 0, "magnetic_order": "none"}, "run_times": {"this_property": ["Our DFT code, r²SCAN single point with Bader charges (54 atoms, 96 k-points): 88 s on 16 vCPUs (AMD EPYC)."]}}